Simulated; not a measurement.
{"step": "Nb(CO)2* → Nb(CO)* + CO*", "face": "NbSi₂(10-12)", "method": "r²SCAN+rVV10 single points in two plane-wave PAW programs, our DFT code and VASP 6.6.1 (at 600 eV, mostly on its GW or hard potentials, with real-space projectors and from a rough start in RPBE), on a saddle and the minima on its two sides, as rev-vdW-DF2 made them from a learned potential's path. They share the slab of 87 atoms, the k-mesh and the smearing. Both values are without spin, so that they can be compared. rev-vdW-DF2 found no moment at the saddle, though r²SCAN may have a lower, magnetic state. The minima needn't be the lowest states of the reactants and products, and a star marks what is adsorbed. This tests the programs, and says nothing of the functional's own error.", "bonded": {"before": "Nb to 2 Nb and 4 Si; C to 1 Nb", "top": "Nb to 2 Nb and 5 Si; C to 1 Nb", "after": "Nb to 2 Nb and 5 Si; C to 1 Nb"}, "top_above_the_minimum_before_it_eV": {"our DFT code": 0.598, "VASP": 0.608, "difference": "0.010 eV, 1.7% of their mean size"}, "top_above_the_minimum_after_it_eV": {"our DFT code": 0.036, "VASP": 0.035, "difference": "0.001 eV, of values near zero"}, "run_times": ["r²SCAN+rVV10 single point on a slab in our DFT code, with a search for lower electronic states, 3 runs (92 atoms): 148 to 449 s each on 16 vCPUs (AMD EPYC, Intel Xeon)."]}